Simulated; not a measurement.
{"material": "amorphous Si₅₈La₂₄Al₁₈ oxide", "family": "silicate, aluminate and oxynitride glasses", "design": {"Al": 18, "Mg": 0, "Sr": 0, "La": 24, "Y": 0, "Sc": 0, "Ta": 0, "Ti": 0, "nitrogen": 0}, "nominal_atomic_percent": {"Si": 20.79, "La": 8.6, "Al": 6.45, "O": 64.16}, "method": "One small cell of this glass, which a learned potential quenched from the melt. r²SCAN in the DFT code relaxed the atoms without spin, in a cell whose volume the potential had set, and HSE06 was run on the result. A gap lies between a cell's highest filled and lowest empty levels at Γ, so tail and defect states count. The formation energy is from the elements' crystals and O₂ and N₂ molecules, with no correction. The quench is many orders of magnitude faster than any real melt's, and the glass has no hydrogen or pores, so a deposited film may be denser or lighter. This composition may crystallise or unmix when it is really melted.", "check_against_measurements": "None of these values has been checked against measurements.", "atoms_in_the_cell": {"Al": 5, "La": 7, "O": 50, "Si": 16}, "shows_crystalline_order": false, "formation_energy_ev_per_atom": -3.183, "r2scan_gap_ev": 4.182, "hse06_gap_ev": 5.526, "relaxation": {"converged": true, "steps": 7, "energy_change_ev": -0.125, "largest_force_left_ev_per_angstrom": 0.047}, "structure_from_the_learned_potential": {"cubic_cell_side_angstrom": 10.461, "positions_angstrom": {"Al": [[9.653, 4.556, 10.357], [7.512, 2.027, 4.143], [6.712, 7.729, 9.681], [2.396, 0.513, 9.614], [1.739, 6.739, 6.956]], "La": [[3.912, 2.669, 7.243], [10.42, 1.821, 1.635], [7.164, 10.305, 1.321], [2.158, 5.902, 1.127], [3.111, 9.586, 2.448], [6.758, 6.566, 6.623], [0.589, 9.923, 6.684]], "O": [[10.268, 6.095, 9.851], [4.764, 4.756, 7.591], [7.641, 0.268, 3.747], [9.776, 2.65, 7.405], [3.944, 3.053, 1.912], [1.884, 3.443, 7.819], [2.902, 6.55, 8.208], [8.214, 1.679, 0.373], [1.079, 1.055, 8.559], [7.348, 2.535, 8.377], [7.736, 2.285, 5.806], [1.796, 1.079, 3.136], [3.984, 9.499, 4.521], [1.473, 0.012, 0.559], [7.969, 4.259, 10.246], [5.578, 6.713, 8.887], [3.816, 5.214, 10.217], [7.518, 8.483, 5.562], [7.036, 7.723, 0.949], [4.964, 0.78, 7.802], [0.186, 7.422, 7.538], [4.405, 6.97, 5.212], [6.162, 7.012, 3.414], [10.31, 8.752, 9.687], [1.201, 8.138, 1.501], [9.786, 9.72, 4.9], [1.939, 5.18, 3.197], [2.028, 1.08, 5.85], [0.179, 3.17, 9.868], [5.979, 2.516, 3.51], [2.311, 8.276, 6.178], [4.748, 4.878, 3.663], [3.714, 7.198, 2.545], [0.972, 3.146, 4.499], [3.35, 9.64, 9.077], [8.198, 7.435, 8.735], [3.314, 1.919, 10.066], [8.067, 5.674, 2.382], [1.477, 5.516, 5.8], [4.833, 8.716, 7.051], [7.995, 4.697, 6.908], [5.832, 2.624, 0.076], [9.592, 10.062, 1.398], [9.915, 5.183, 4.138], [8.299, 8.355, 3.054], [4.774, 0.56, 1.384], [3.57, 2.675, 4.533], [10.164, 4.382, 1.596], [6.044, 9.342, 9.406], [8.645, 3.019, 3.136]], "Si": [[8.298, 9.321, 4.431], [0.624, 2.653, 8.37], [7.356, 2.79, 9.982], [8.213, 3.108, 7.09], [0.343, 9.246, 0.708], [7.421, 7.143, 2.436], [9.823, 7.367, 8.939], [4.6, 3.294, 3.39], [4.215, 5.768, 8.759], [9.137, 4.564, 2.878], [4.474, 2.041, 0.728], [3.881, 8.471, 5.735], [4.821, 9.753, 8.36], [4.641, 6.491, 3.64], [1.035, 4.805, 4.456], [2.065, 1.935, 4.492]]}}, "structure_relaxed_by_dft": {"cubic_cell_side_angstrom": 10.461, "positions_angstrom": {"Al": [[9.634, 4.538, 10.347], [7.514, 2.023, 4.164], [6.718, 7.716, 9.655], [2.405, 0.512, 9.615], [1.757, 6.74, 6.959]], "La": [[3.926, 2.692, 7.153], [10.418, 1.82, 1.615], [7.146, 10.293, 1.282], [2.145, 5.895, 1.116], [3.071, 9.591, 2.483], [6.76, 6.521, 6.639], [0.571, 9.929, 6.637]], "O": [[10.269, 6.071, 9.838], [4.808, 4.738, 7.623], [7.617, 0.276, 3.713], [9.829, 2.686, 7.395], [4.009, 3.059, 1.926], [1.925, 3.464, 7.856], [2.906, 6.516, 8.216], [8.203, 1.675, 0.379], [1.113, 1.049, 8.524], [7.405, 2.51, 8.379], [7.8, 2.201, 5.828], [1.775, 1.119, 3.128], [3.97, 9.516, 4.526], [1.442, 0.015, 0.539], [7.949, 4.253, 10.234], [5.575, 6.733, 8.852], [3.86, 5.252, 10.253], [7.541, 8.476, 5.541], [7.056, 7.699, 0.914], [4.934, 0.827, 7.871], [0.186, 7.411, 7.536], [4.424, 7.002, 5.224], [6.105, 7.054, 3.341], [10.274, 8.725, 9.704], [1.184, 8.144, 1.503], [9.778, 9.76, 4.842], [1.953, 5.047, 3.161], [2.028, 1.064, 5.833], [0.177, 3.152, 9.865], [5.973, 2.585, 3.634], [2.321, 8.293, 6.191], [4.735, 4.908, 3.71], [3.643, 7.211, 2.577], [0.931, 3.137, 4.578], [3.378, 9.627, 9.136], [8.203, 7.41, 8.714], [3.274, 1.918, 10.138], [8.049, 5.674, 2.424], [1.528, 5.533, 5.764], [4.833, 8.769, 7.055], [7.998, 4.659, 6.856], [5.82, 2.579, 0.033], [9.597, 10.068, 1.405], [9.936, 5.194, 4.124], [8.263, 8.38, 3.014], [4.793, 0.55, 1.407], [3.526, 2.7, 4.52], [10.135, 4.374, 1.588], [6.071, 9.35, 9.408], [8.645, 3.023, 3.151]], "Si": [[8.284, 9.33, 4.407], [0.67, 2.652, 8.365], [7.346, 2.781, 9.972], [8.252, 3.081, 7.087], [0.334, 9.243, 0.703], [7.402, 7.145, 2.414], [9.824, 7.342, 8.93], [4.587, 3.323, 3.419], [4.228, 5.751, 8.769], [9.135, 4.562, 2.883], [4.476, 2.027, 0.744], [3.889, 8.498, 5.748], [4.826, 9.786, 8.378], [4.608, 6.517, 3.653], [1.044, 4.785, 4.45], [2.033, 1.948, 4.498]]}}, "run_times": ["a learned potential's quench at 7 K/ps in LAMMPS, 4 melts to a run, 4 runs (399 atoms): 4,642 to 4,747 s each on 4 vCPUs (Intel Xeon).", "a learned potential's quench of 6 small cells in LAMMPS (81 atoms): 253 s on 4 vCPUs (Intel Xeon).", "r²SCAN relaxation, 6 runs (78 to 81 atoms): 21 to 80 s each on 16 vCPUs (AMD EPYC, Intel Xeon).", "r²SCAN single point, 6 runs (78 to 81 atoms): 6 to 12 s each on 16 vCPUs (AMD EPYC, Intel Xeon).", "HSE06 single point, 6 runs (78 to 81 atoms): 12 to 26 s each on 16 vCPUs (AMD EPYC, Intel Xeon)."]}